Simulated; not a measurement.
{"subject": "Diffusion of B along the Σ7 (321)[-111] symmetric tilt boundary of Ir (fcc)", "series": ["Solutes and the host's own atoms diffusing along the Σ7 (321)[-111] symmetric tilt boundary of Ir (fcc), in which the moving element changes", "Diffusion of B along grain boundaries of Ir (fcc), in which the boundary changes", "Diffusion of B along the Σ7 (321)[-111] symmetric tilt boundary of metals, in which the host changes"], "method": "Plane-wave PAW r²SCAN, at a cutoff of 570 eV, with no spin–orbit coupling, zero-point energy, tunnelling or entropy. The periodic cell has 144 sites and one defect, 8.6 Å from its images. Its size is fixed, as are the atoms at its second boundary, 12.6 Å away. The perfect crystal's cell has 108 sites, and meshes that are about as dense. A learned potential proposed the defect's forms and the hops between them, some of several atoms at once, within about 4.5 Å of the boundary. An optimiser of ours then relaxed on r²SCAN's forces the forms that might be lowest, and the forms and saddles of the lowest routes, aiming at 0.03 eV/Å, on 5 k-points and with a Gaussian smearing of 0.25 eV. Those runs had no spin. Hops in which atoms pass from site to site in a ring round the cell were left out. Each relaxed hop was traced from end to end, in steps that move no atom by more than about 1 Å, so a short one may have no points but its ends and its top. No frequencies were calculated. Each energy is a single point on 29 k-points, with a search for lower electronic states, extrapolated from a smearing of 0.15 eV. There the program solves a few k-points and interpolates to the rest, and the search's trials take a coarser mesh. The other methods are such single points on r²SCAN's deciding structures, on 29 k-points, scaled to their own volume of Ir: PBEsol (330 eV, lengths × 0.9959) and RPBE (330 eV, lengths × 1.011). Lengths, charges and moments are r²SCAN's. A route is a chain of hops that carries B on without end, at least partly along the named direction, and its migration barrier is its highest point over that defect's lowest form. Each activation energy counts from the lowest state in its own cell, so where the boundary binds the mover it can have a higher one than the crystal and still carry more. An activation energy adds the cost of forming that defect from the lowest state of B in the same cell, with the host's atoms taken from or given to the perfect crystal. B was made to travel only as an interstitial.", "known_errors": "In random cases without a gap, a second search, twice as hard and on another potential, changed the easiest direction's value by 0.03 eV on average (2% of the mean value), and by over 0.1 eV in 4 of 32, and the other direction's by 0.02 eV on average (1% of the mean value), and by over 0.1 eV in 3 of 32. In tests, mostly of metals' grain boundaries, a new search in a cell of about twice the area changed the easiest direction's value by 0.15 eV on average (8% of the mean value), and by over 0.1 eV in 7 of 12, and the other direction's by 0.13 eV on average (6% of the mean value), and by over 0.1 eV in 3 of 11. One ordered boundary or interface at 0 K isn't a real one, which is more disordered and has many routes.", "lab_check": "This sort missed its lab check, of activation energies in metals. Differences between guests in one metal were off by 0.41 eV, or 148% of their measured size. Differences between metals' self-diffusion were off by 0.50 eV, or 54% of their measured size. Most guests' measurements are of the triple product, which includes segregation, and were compared with the route's top over the guest in the perfect crystal. The median of three of our higher-energy boundaries stood for a polycrystal. Each was taken in its easiest direction, though a real polycrystal needs the harder ones too.", "clean_boundary": {"method": "r²SCAN", "crystal": "fcc", "sigma": 7, "disorientation_deg": 38.21, "energy_J_m2": 1.521, "excess_volume_A": 0.28, "work_of_separation_J_m2": 4.77, "roomiest_hole_radius_A": 2.17, "roomiest_hole_radius_in_the_bulk_A": 1.92, "repeat_in_coincidence_cells": 1, "found_by": "A search of 1,725 trials on interatomic potentials, ranked by the learned PET-MAD, varied the grains' slide, the boundary's number of atoms and its repeat, at the crystal's composition. r²SCAN relaxed the lowest candidates, and this is the lowest of those that ended soundly, or the simplest that ties with it."}, "in_the_perfect_crystal": [{"defect": "B on a site", "searched": {"PET-MAD": {"starts": 5, "forms": 1}, "r²SCAN": {"forms": 1}}, "forms": [{"form": "A", "B": {"neighbours_A": {"Ir": [2.04, 2.04, 2.04, 2.05, 2.47]}, "next_atom_beyond_those_A": 3.06, "Voronoi_volume_A3": 12.5, "from_the_nearest_Ir_site_A": 1.39, "Bader_charge_e": 0.48}, "over_the_lowest_form_eV": {"r²SCAN": 0.0}}], "lowest_form_over_the_lowest_state_of_B_here_eV": {"r²SCAN": 0.61, "PBEsol": 0.79, "RPBE": 0.68}}, {"defect": "B as an interstitial", "searched": {"PET-MAD": {"starts": 23, "forms": 2, "paths": 8}, "r²SCAN": {"forms": 2, "paths": 1}}, "forms": [{"form": "A", "B": {"neighbours_A": {"Ir": [2.05, 2.05, 2.05, 2.05, 2.05, 2.05]}, "next_atom_beyond_those_A": 3.36, "Voronoi_volume_A3": 8.7, "Bader_charge_e": 0.39}, "over_the_lowest_form_eV": {"r²SCAN": 0.0}}, {"form": "B", "B": {"neighbours_A": {"Ir": [1.92, 1.93, 1.93, 1.93]}, "next_atom_beyond_those_A": 3.2, "Voronoi_volume_A3": 10.5, "Bader_charge_e": 1.04}, "over_the_lowest_form_eV": {"r²SCAN": 2.33}}], "lowest_form_over_the_lowest_state_of_B_here_eV": {"r²SCAN": 0.0, "PBEsol": 0.0, "RPBE": 0.0}, "main_hops": [{"hop": 1, "between_forms": ["A", "B"], "atoms_that_move_A": [["B", 1.66]], "B_at_the_top": {"neighbours_A": {"Ir": [1.89, 1.89, 1.89, 2.1]}, "next_atom_beyond_those_A": 2.86, "Voronoi_volume_A3": 10.2, "Bader_charge_e": 1.07}, "top_over_its_two_ends_eV": {"r²SCAN": [2.4, 0.07]}, "top_over_the_lowest_form_eV": {"r²SCAN": 2.4}}], "lowest_route_in_any_direction": {"hops_in_a_repeat": 2, "repeat_A": 2.72, "highest_hop": 1, "migration_barrier_eV": {"r²SCAN": 2.4, "PBEsol": 2.5, "RPBE": 2.26}}}], "at_the_boundary": [{"defect": "B on a site", "searched": {"PET-MAD": {"starts": 24, "forms": 10}, "r²SCAN": {"forms": 3}}, "forms": [{"form": "A", "B": {"height_A": 0.09, "neighbours_A": {"Ir": [2.17, 2.17, 2.18, 2.19, 2.26]}, "next_atom_beyond_those_A": 2.77, "Voronoi_volume_A3": 12.2, "from_the_nearest_Ir_site_A": 0.82, "Bader_charge_e": 0.35}, "host_atoms_well_off_their_sites": 1, "over_the_lowest_form_eV": {"r²SCAN": 0.0}}, {"form": "B", "B": {"height_A": 0.74, "neighbours_A": {"Ir": [2.08, 2.12, 2.14, 2.17, 2.29]}, "next_atom_beyond_those_A": 2.86, "Voronoi_volume_A3": 12.1, "from_the_nearest_Ir_site_A": 0.98, "Bader_charge_e": 0.4}, "host_atoms_well_off_their_sites": 1, "over_the_lowest_form_eV": {"r²SCAN": 0.06}}], "lowest_form_over_the_lowest_state_of_B_here_eV": {"r²SCAN": 0.96, "PBEsol": 1.08, "RPBE": 0.93}}, {"defect": "B as an interstitial", "searched": {"PET-MAD": {"starts": 83, "forms": 15, "paths": 107}, "r²SCAN": {"forms": 3, "paths": 5, "further_tops_looked_at": 1}}, "forms": [{"form": "A", "B": {"height_A": 0.49, "neighbours_A": {"Ir": [2.16, 2.18, 2.21, 2.26, 2.26, 2.34, 2.57, 2.64, 2.7]}, "next_atom_beyond_those_A": 3.35, "Voronoi_volume_A3": 10.3, "Bader_charge_e": 0.28}, "over_the_lowest_form_eV": {"r²SCAN": 0.0}}, {"form": "B", "B": {"height_A": 0.85, "neighbours_A": {"Ir": [2.0, 2.02, 2.08, 2.08, 2.09]}, "next_atom_beyond_those_A": 2.88, "Voronoi_volume_A3": 10.7, "Bader_charge_e": 0.52}, "over_the_lowest_form_eV": {"r²SCAN": 0.61}}, {"form": "C", "B": {"height_A": 0.23, "neighbours_A": {"Ir": [2.0, 2.01, 2.04, 2.17, 2.2]}, "next_atom_beyond_those_A": 2.88, "Voronoi_volume_A3": 11.0, "Bader_charge_e": 0.46}, "over_the_lowest_form_eV": {"r²SCAN": 0.75}}], "lowest_form_over_the_lowest_state_of_B_here_eV": {"r²SCAN": 0.0, "PBEsol": 0.0, "RPBE": 0.0}, "main_hops": [{"hop": 1, "between_forms": ["A", "C"], "atoms_that_move_A": [["B", 1.42]], "B_at_the_top": {"height_A": 0.23, "neighbours_A": {"Ir": [2.0, 2.01, 2.04, 2.17, 2.2]}, "next_atom_beyond_those_A": 2.88, "Voronoi_volume_A3": 11.0, "Bader_charge_e": 0.46}, "top": "Its higher end, as no barrier was found between the two.", "top_over_its_two_ends_eV": {"r²SCAN": [0.75, 0.0]}, "top_over_the_lowest_form_eV": {"r²SCAN": 0.75}}, {"hop": 2, "between_forms": ["A", "B"], "atoms_that_move_A": [["B", 1.68]], "B_at_the_top": {"height_A": 0.72, "neighbours_A": {"Ir": [1.99, 2.02, 2.03, 2.21, 2.44, 2.54]}, "next_atom_beyond_those_A": 2.88, "Voronoi_volume_A3": 10.8, "Bader_charge_e": 0.5}, "top_over_its_two_ends_eV": {"r²SCAN": [0.79, 0.17]}, "top_over_the_lowest_form_eV": {"r²SCAN": 0.79}}, {"hop": 3, "between_forms": ["B", "C"], "atoms_that_move_A": [["B", 1.48]], "B_at_the_top": {"height_A": 0.51, "neighbours_A": {"Ir": [1.94, 2.0, 2.01, 2.25, 2.34]}, "next_atom_beyond_those_A": 2.71, "Voronoi_volume_A3": 11.0, "Bader_charge_e": 0.67}, "top_over_its_two_ends_eV": {"r²SCAN": [0.3, 0.17]}, "top_over_the_lowest_form_eV": {"r²SCAN": 0.92}}, {"hop": 4, "between_forms": ["A", "C"], "atoms_that_move_A": [["B", 3.18]], "B_at_the_top": {"height_A": 0.36, "neighbours_A": {"Ir": [1.94, 1.96, 2.0, 2.05]}, "next_atom_beyond_those_A": 2.51, "Voronoi_volume_A3": 10.7, "Bader_charge_e": 0.67}, "top_over_its_two_ends_eV": {"r²SCAN": [1.8, 1.06]}, "top_over_the_lowest_form_eV": {"r²SCAN": 1.8}}], "lowest_route_along_[-111]": {"hops_in_a_repeat": 6, "repeat_A": {"[-111]": 6.66, "[1-45]": 0.0}, "highest_hop": 3, "migration_barrier_eV": {"r²SCAN": 0.92, "PBEsol": 1.14, "RPBE": 0.87}}, "lowest_route_along_[1-45]": {"hops_in_a_repeat": 3, "repeat_A": {"[-111]": 2.22, "[1-45]": 4.15}, "highest_hop": 4, "migration_barrier_eV": {"r²SCAN": 1.8, "PBEsol": 2.07, "RPBE": 1.69}}}], "result": {"in the perfect crystal": {"carried_in_r²SCAN_by": "B as an interstitial", "activation_energy_eV": {"r²SCAN": 2.4, "PBEsol": 2.5, "RPBE": 2.26}}, "along [-111]": {"carried_in_r²SCAN_by": "B as an interstitial", "activation_energy_eV": {"r²SCAN": 0.92, "PBEsol": 1.14, "RPBE": 0.87}}, "along [1-45]": {"carried_in_r²SCAN_by": "B as an interstitial", "activation_energy_eV": {"r²SCAN": 1.8, "PBEsol": 2.07, "RPBE": 1.69}}, "segregation_energy_eV_negative_if_bound": {"r²SCAN": -1.63, "PBEsol": -1.86, "RPBE": -1.48}, "easiest_top_over_the_lowest_state_in_the_perfect_crystal_eV": {"r²SCAN": -0.72, "PBEsol": -0.72, "RPBE": -0.62}, "easiest_direction_less_the_perfect_crystal_eV": {"r²SCAN": -1.48, "PBEsol": -1.36, "RPBE": -1.39}, "agreement": "The methods agree on the sign. In r²SCAN, PBEsol and RPBE the activation energy is lower along the boundary. They span 0.12 eV, or 8% of the largest.", "with_the_segregation_energy_counted": {"about": "That difference plus the segregation energy is the change in the activation energy of the flux of B, while it's dilute and in equilibrium with the perfect crystal. A strongly bound one soon fills its sites, and then gains less.", "easiest_direction_less_the_perfect_crystal_eV": {"r²SCAN": -3.12, "PBEsol": -3.22, "RPBE": -2.88}, "agreement": "The methods agree on the sign. In r²SCAN, PBEsol and RPBE that flux has a lower activation energy along the boundary. They span 0.34 eV, or 11% of the largest."}, "log10_rates": {"about": "The common logarithm of (kT/h) exp(−E/kT), per second, with that activation energy as E. The prefactor is assumed, and entropies and correlation are left out, so it may be off by a few powers of ten.", "at_100_C": {"easiest direction": {"r²SCAN": 0.5, "PBEsol": -2.5, "RPBE": 1.1, "spread": 3.6}, "perfect crystal": {"r²SCAN": -19.5, "PBEsol": -20.9, "RPBE": -17.6, "spread": 3.3}}, "at_400_C": {"easiest direction": {"r²SCAN": 6.3, "PBEsol": 4.6, "RPBE": 6.6, "spread": 2.0}, "perfect crystal": {"r²SCAN": -4.8, "PBEsol": -5.6, "RPBE": -3.8, "spread": 1.8}}}}, "structures": {"of": "B as an interstitial, at the boundary, relaxed in r²SCAN", "cell_A": [[8.8796, -4.1531, 0.0], [2.2199, 8.3061, 0.0], [0.0, 0.0, 25.2326]], "boundary_at_z_A": 12.62, "symbols": "Ir Ir Ir Ir Ir Ir Ir Ir Ir Ir Ir Ir Ir Ir Ir Ir Ir Ir Ir Ir Ir Ir Ir Ir Ir Ir Ir Ir Ir Ir Ir Ir Ir Ir Ir Ir Ir Ir Ir Ir Ir Ir Ir Ir Ir Ir Ir Ir Ir Ir Ir Ir Ir Ir Ir Ir Ir Ir Ir Ir Ir Ir Ir Ir Ir Ir Ir Ir Ir Ir Ir Ir Ir Ir Ir Ir Ir Ir Ir Ir Ir Ir Ir Ir Ir Ir Ir Ir Ir Ir Ir Ir Ir Ir Ir Ir Ir Ir Ir Ir Ir Ir Ir Ir Ir Ir Ir Ir Ir Ir Ir Ir Ir Ir Ir Ir Ir Ir Ir Ir Ir Ir Ir Ir Ir Ir Ir Ir Ir Ir Ir Ir Ir Ir Ir Ir Ir Ir Ir Ir Ir Ir Ir Ir B", "lowest_form_A": [[1.6, 5.79, 0.54], [1.78, 3.28, 0.89], [-0.57, 4.53, 1.4], [-0.59, 1.93, 1.96], [0.52, 6.08, 23.27], [2.76, 4.53, 23.83], [-1.55, 3.28, 24.35], [0.5, 1.64, 24.7], [8.26, 5.79, 0.54], [8.44, 3.28, 0.89], [6.08, 4.53, 1.4], [6.07, 1.93, 1.96], [7.18, 6.08, 23.27], [9.41, 4.53, 23.83], [5.11, 3.28, 24.35], [7.15, 1.64, 24.7], [6.04, 9.94, 0.54], [6.22, 7.43, 0.89], [3.86, 8.68, 1.4], [3.85, 6.08, 1.96], [4.96, 10.23, 23.27], [7.19, 8.68, 23.83], [2.89, 7.43, 24.35], [4.93, 5.79, 24.7], [1.67, 7.56, 2.47], [1.66, 4.88, 2.97], [1.65, 2.22, 3.47], [-0.55, 3.71, 3.99], [3.88, 5.19, 4.5], [1.67, 6.67, 5.04], [1.66, 3.99, 5.54], [-0.57, 5.48, 6.03], [-0.55, 2.82, 6.57], [3.88, 4.31, 7.06], [1.65, 5.79, 7.56], [1.66, 3.11, 8.1], [-0.57, 4.6, 8.6], [-0.55, 1.93, 9.13], [1.67, 7.57, 9.63], [1.65, 4.89, 10.13], [1.68, 2.22, 10.65], [-0.53, 3.77, 11.21], [3.79, 5.08, 11.68], [1.72, 6.67, 12.07], [0.62, 2.51, 13.16], [0.47, 5.03, 13.52], [2.78, 3.77, 14.04], [2.8, 6.4, 14.57], [0.56, 0.75, 15.1], [0.58, 3.42, 15.61], [0.58, 6.09, 16.1], [2.79, 4.61, 16.63], [-1.66, 3.11, 17.13], [0.56, 1.64, 17.67], [0.56, 4.32, 18.17], [2.79, 2.83, 18.66], [2.77, 5.48, 19.21], [-1.66, 3.99, 19.69], [0.57, 2.52, 20.2], [0.56, 5.19, 20.73], [2.78, 3.71, 21.24], [2.77, 6.37, 21.77], [0.55, 0.74, 22.26], [0.56, 3.41, 22.76], [8.33, 7.56, 2.47], [8.32, 4.88, 2.97], [8.31, 2.22, 3.47], [6.1, 3.71, 3.99], [10.54, 5.19, 4.5], [8.33, 6.67, 5.04], [8.32, 3.99, 5.54], [6.09, 5.48, 6.02], [6.11, 2.82, 6.58], [10.54, 4.31, 7.06], [8.32, 5.79, 7.56], [8.32, 3.11, 8.1], [6.09, 4.6, 8.61], [6.1, 1.93, 9.13], [8.33, 7.57, 9.63], [8.32, 4.89, 10.13], [8.34, 2.22, 10.65], [6.16, 3.76, 11.2], [10.44, 5.04, 11.71], [8.39, 6.67, 12.08], [7.33, 2.48, 13.16], [7.14, 5.05, 13.54], [9.48, 3.79, 14.02], [9.48, 6.38, 14.58], [7.23, 0.73, 15.1], [7.26, 3.4, 15.62], [7.23, 6.09, 16.11], [9.44, 4.6, 16.62], [5.01, 3.12, 17.13], [7.22, 1.64, 17.67], [7.22, 4.31, 18.17], [9.45, 2.83, 18.66], [9.44, 5.48, 19.21], [5.0, 3.99, 19.69], [7.23, 2.52, 20.2], [7.22, 5.19, 20.73], [9.44, 3.71, 21.24], [9.43, 6.37, 21.77], [7.21, 0.73, 22.26], [7.22, 3.41, 22.76], [6.11, 11.72, 2.47], [6.1, 9.04, 2.97], [6.09, 6.37, 3.47], [3.88, 7.86, 3.99], [8.32, 9.34, 4.5], [6.11, 10.82, 5.04], [6.1, 8.14, 5.54], [3.87, 9.63, 6.03], [3.89, 6.98, 6.57], [8.32, 8.46, 7.06], [6.1, 9.94, 7.56], [6.11, 7.26, 8.1], [3.88, 8.74, 8.61], [3.89, 6.08, 9.13], [6.09, 11.71, 9.61], [6.1, 9.04, 10.13], [6.13, 6.39, 10.65], [3.91, 7.92, 11.21], [8.23, 9.18, 11.72], [6.14, 10.79, 12.06], [5.07, 6.71, 13.16], [4.89, 9.19, 13.52], [7.25, 7.93, 14.03], [7.26, 10.54, 14.54], [5.0, 4.89, 15.1], [5.01, 7.57, 15.61], [5.02, 10.24, 16.1], [7.23, 8.75, 16.63], [2.79, 7.27, 17.13], [5.0, 5.8, 17.7], [5.0, 8.47, 18.17], [7.23, 6.98, 18.66], [7.21, 9.64, 19.2], [2.78, 8.15, 19.69], [5.0, 6.67, 20.21], [5.0, 9.35, 20.73], [7.22, 7.86, 21.24], [7.21, 10.52, 21.76], [4.99, 4.88, 22.26], [5.0, 7.56, 22.76], [5.14, 4.07, 13.1]], "top_of_the_easiest_route_A": [[1.6, 5.79, 0.54], [1.78, 3.28, 0.89], [-0.57, 4.53, 1.4], [-0.59, 1.93, 1.96], [0.52, 6.08, 23.27], [2.76, 4.53, 23.83], [-1.55, 3.28, 24.35], [0.5, 1.64, 24.7], [8.26, 5.79, 0.54], [8.44, 3.28, 0.89], [6.08, 4.53, 1.4], [6.07, 1.93, 1.96], [7.18, 6.08, 23.27], [9.41, 4.53, 23.83], [5.11, 3.28, 24.35], [7.15, 1.64, 24.7], [6.04, 9.94, 0.54], [6.22, 7.43, 0.89], [3.86, 8.68, 1.4], [3.85, 6.08, 1.96], [4.96, 10.23, 23.27], [7.19, 8.68, 23.83], [2.89, 7.43, 24.35], [4.93, 5.79, 24.7], [1.67, 7.56, 2.46], [1.65, 4.88, 2.97], [1.65, 2.22, 3.46], [-0.56, 3.71, 3.98], [3.87, 5.19, 4.5], [1.66, 6.66, 5.02], [1.66, 3.99, 5.54], [-0.58, 5.48, 6.01], [-0.56, 2.82, 6.55], [3.87, 4.31, 7.05], [1.64, 5.78, 7.55], [1.66, 3.11, 8.1], [-0.58, 4.59, 8.56], [-0.56, 1.88, 9.04], [1.66, 7.57, 9.61], [1.65, 4.88, 10.12], [1.67, 2.21, 10.67], [-0.6, 3.6, 11.07], [3.78, 5.06, 11.71], [1.72, 6.68, 12.07], [0.65, 2.59, 13.18], [0.69, 5.14, 13.85], [2.87, 3.76, 14.05], [2.86, 6.41, 14.58], [0.58, 0.76, 15.1], [0.58, 3.36, 15.67], [0.57, 6.13, 16.22], [2.81, 4.6, 16.64], [-1.63, 3.11, 17.15], [0.57, 1.62, 17.7], [0.58, 4.32, 18.2], [2.81, 2.83, 18.67], [2.79, 5.48, 19.22], [-1.65, 4.0, 19.7], [0.58, 2.52, 20.21], [0.57, 5.2, 20.75], [2.79, 3.71, 21.25], [2.78, 6.37, 21.78], [0.55, 0.73, 22.27], [0.56, 3.41, 22.77], [8.32, 7.57, 2.46], [8.31, 4.88, 2.96], [8.31, 2.22, 3.46], [6.1, 3.71, 3.98], [10.53, 5.19, 4.49], [8.32, 6.67, 5.03], [8.32, 3.99, 5.51], [6.08, 5.48, 6.02], [6.1, 2.82, 6.56], [10.53, 4.29, 7.02], [8.3, 5.79, 7.54], [8.32, 3.12, 8.04], [6.09, 4.6, 8.6], [6.08, 1.94, 9.11], [8.3, 7.56, 9.61], [8.32, 4.9, 10.11], [8.25, 2.31, 10.58], [6.11, 3.79, 11.22], [10.46, 5.09, 11.69], [8.35, 6.66, 12.07], [7.31, 2.51, 13.17], [7.14, 5.04, 13.54], [9.51, 3.79, 14.04], [9.49, 6.4, 14.57], [7.26, 0.74, 15.15], [7.25, 3.42, 15.61], [7.25, 6.1, 16.11], [9.46, 4.61, 16.64], [5.02, 3.12, 17.14], [7.23, 1.65, 17.7], [7.23, 4.32, 18.19], [9.47, 2.84, 18.7], [9.44, 5.48, 19.22], [5.02, 4.0, 19.7], [7.23, 2.52, 20.21], [7.22, 5.2, 20.74], [9.45, 3.72, 21.26], [9.43, 6.37, 21.77], [7.21, 0.74, 22.26], [7.22, 3.42, 22.77], [6.1, 11.72, 2.46], [6.09, 9.04, 2.97], [6.09, 6.37, 3.46], [3.88, 7.86, 3.99], [8.31, 9.34, 4.5], [6.1, 10.82, 5.03], [6.1, 8.14, 5.54], [3.87, 9.63, 6.02], [3.88, 6.97, 6.56], [8.3, 8.47, 7.05], [6.08, 9.94, 7.56], [6.08, 7.26, 8.09], [3.87, 8.74, 8.6], [3.87, 6.08, 9.13], [6.08, 11.73, 9.63], [6.09, 9.04, 10.13], [6.1, 6.38, 10.65], [3.9, 7.92, 11.22], [8.22, 9.2, 11.7], [6.17, 10.82, 12.07], [5.09, 6.68, 13.16], [4.92, 9.2, 13.52], [7.27, 7.93, 14.04], [7.28, 10.53, 14.58], [5.04, 4.91, 15.11], [5.05, 7.59, 15.61], [5.04, 10.24, 16.11], [7.25, 8.76, 16.64], [2.81, 7.28, 17.14], [5.01, 5.8, 17.68], [5.02, 8.47, 18.19], [7.24, 6.98, 18.66], [7.23, 9.64, 19.22], [2.8, 8.14, 19.71], [5.01, 6.67, 20.21], [5.0, 9.35, 20.74], [7.23, 7.87, 21.24], [7.22, 10.53, 21.77], [4.99, 4.89, 22.26], [5.0, 7.57, 22.77], [-0.15, 5.27, 12.1]]}, "run_times": ["search for forms and paths on the learned potential PET-MAD, 12 runs (108 to 145 atoms): 2 to 378 s each on 8 vCPUs (AMD EPYC, Intel Xeon).", "search for forms and paths on the learned potential PET-MAD (145 atoms): 1,412 s on 16 vCPUs (Intel Xeon).", "force constants on the learned potential PET-MAD, from which DFT's optimiser starts, 7 runs (144 to 145 atoms): 43 to 127 s each on 8 vCPUs (AMD EPYC, Intel Xeon).", "r²SCAN relaxations of forms, paths and saddles in the DFT code, 8 runs (144 to 145 atoms): 20 to 86 s each on one H100.", "r²SCAN single point, with a search for lower electronic states, in the DFT code, 12 runs (109 to 145 atoms): 42 to 64 s each on one H100.", "PBEsol stresses of the perfect crystal, for its lattice, in the DFT code (1 atoms): 5 s on 16 vCPUs (AMD EPYC).", "PBEsol single point, with a search for lower electronic states, in the DFT code, 5 runs (144 to 145 atoms): 22 to 29 s each on one H100.", "RPBE stresses of the perfect crystal, for its lattice, in the DFT code (1 atoms): 5 s on 16 vCPUs (AMD EPYC).", "RPBE single point, with a search for lower electronic states, in the DFT code, 5 runs (144 to 145 atoms): 23 to 31 s each on one H100.", "r²SCAN single point, with a search for lower electronic states, in the DFT code, 2 runs (108 to 144 atoms): 49 to 57 s each on one H200.", "PBEsol single point, with a search for lower electronic states, in the DFT code (144 atoms): 24 s on one H200.", "RPBE single point, with a search for lower electronic states, in the DFT code (144 atoms): 25 s on one H200.", "r²SCAN relaxations of forms, paths and saddles in the DFT code, 4 runs (108 to 109 atoms): 287 to 868 s each on 8 vCPUs (AMD EPYC, Intel Xeon).", "r²SCAN single point, with a search for lower electronic states, in the DFT code (108 atoms): 1,091 s on 16 vCPUs (Intel Xeon).", "PBEsol single point, with a search for lower electronic states, in the DFT code, 4 runs (108 to 109 atoms): 189 to 496 s each on 8 vCPUs (AMD EPYC, Intel Xeon).", "RPBE single point, with a search for lower electronic states, in the DFT code, 4 runs (108 to 109 atoms): 189 to 335 s each on 8 vCPUs (AMD EPYC, Intel Xeon)."]}